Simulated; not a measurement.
{"reaction": "Ni(CH2CHCH2)Cp + AlCl3 → Ni(CH2CHCH2)Cl + AlCpCl2", "what": "Exchange of ligands in the gas: Cp on Ni changes places with Cl on the Al of AlCl3.", "abbreviations": {"Cp": "cyclopentadienyl, C5H5", "CH2CHCH2": "allyl"}, "about": "One reaction of two uncharged molecules in the gas. The first is a precursor for atomic layer or chemical vapour deposition, a fragment of one or the product of its earlier exchanges, and the other a co-reactant, etchant, by-product or radical that it may meet. Such reactions run where doses overlap, and are only analogues of those on a surface. The reaction was listed by rule, so the same pair may react faster in another way, and its molecules may never have been made. Each is taken as a monomer, though some, such as BH3 and many of Al's, dimerise. Formulas show which atoms are joined, and no multiple bonds.", "method": {"program": "PySCF 2.15.1, in Gaussian basis sets with density fitting. Elements beyond Kr have scalar-relativistic core potentials, and lighter ones no relativity.", "search": "The learned potential OrbMol-v2 searched each molecule's shapes, conformers and spins. It sought the path from random guesses with the bonds half made, and by drawing the free molecules together, and followed each saddle down on both sides. Isomers of one complex are taken to interconvert freely.", "structures": "The lowest few forms of each molecule and the lowest path's saddles were relaxed in ωB97X-D3(BJ), in def2-TZVP with def2-SVP on C and H. So were that path's intermediates, and the reactants' complex and the deepest one where the potential binds them by over 34 kJ/mol, in one whole spin. That functional also gave the harmonic vibrations (by finite differences), the dipoles, the Mayer bond orders and the Hirshfeld charges, whose free atoms are spherical, spin-restricted Hartree–Fock ones.", "energies": "Single points on those structures in def2-TZVPD, with no counterpoise correction. ωB97M-V is the main method, and each molecule has the spin that is lowest in it. Open shells are unrestricted, and so is a singlet saddle, pair's complex or molecule with a partly filled d shell, where ωB97X-D3(BJ) finds that lower. Those states were tested for stability only in that functional, from which the others start. The d⁰ molecules of Cr, Ru and Os were tested too, unless a doubt says otherwise, but are taken as open shells only where all four functionals prefer that by 8 kJ/mol or more, since exact exchange favours it. Other singlet molecules are restricted and untested. r²SCAN has no exact exchange, and usually puts barriers too low. Spin–orbit coupling is left out, but for the levels of free O, OH and halogen atoms, which are from separate first-order PBE0 runs in our DFT code.", "CCSD(T)": "On restricted Hartree–Fock orbitals with a frozen core, in def2-TZVPP, plus MP2's change on going to def2-QZVPP. It isn't extrapolated to a complete basis. Transition metals' outer s and p shells, and the d shells of Ga to Br and In to I, are correlated in these valence bases with no counterpoise correction, which overbinds their saddles and complexes (by up to 26 kJ/mol, or 39%, in a few tests in MP2).", "thermal_terms": "Ideal gases at 1 bar, of rigid rotors with unscaled harmonic vibrations, each in one conformer. The entropy of modes under about 100 cm⁻¹ is damped by Grimme's formula. All the methods share these terms.", "rates": "Transition-state theory from the free reactants over each saddle, with Eckart's tunnelling. That is in series with their meeting, as hard spheres 5 Å across, and with the products' parting, by detailed balance with such a meeting (or for a single product, with its falling apart at kT/h). They're forward rates, in the limit of high pressure, with any complex in a steady state. An error of 10 kJ/mol changes one eightfold at 300 °C. The shared entropies' error can be tenfold too, and isn't in the spread."}, "known_errors": ["Against measurements on small molecules, ωB97M-V missed three of our five marks. Its reaction enthalpies are off by 7 kJ/mol on average (8%) in 27 cases with no transition metal, which passed, and by 20 (24%) in 14 with one, which missed. Its 16 rates of abstraction are off threefold on average, which passed. Its 12 other rates are off twentyfold, and their changes between like cases by 106%, which missed. The worst are its only two of transition metals: Ti(NMe2)4 with NH3 is ten million times too slow, for no known reason, and Fe(CO)4 with H2, which changes spin, 20,000 times too fast. Its 20 activation energies are off by 7 kJ/mol (42%), which missed. In that order CCSD(T), which lacks that Ti case, is off by 6%, 16%, elevenfold, eightfold and 21%. Four more cases have no calculated rate. Nearly all the rates are of silanes and germanes, and none is of Mo, W, Ru, Rh or Ir, nor of an exchange between centres, a silylation, an addition to an oxo or a transfer of O.", "In 47 random cases with a rate, most of them small, a separate search from other random starts gave one over ten times higher in 1 (2%), by 300,000 times, and over ten times lower in 2.", "DFT refines only the potential's lowest saddle for a stage, unless that fails. "], "molecules": {"Ni(CH2CHCH2)Cp": {"spin": "singlet", "reacting_bonds": ["Ni–C 2.08 Å, order 0.43; summed over that group's 5 donor atoms, 1.74"], "charges_e": ["Ni +0.10"], "dipole_D": 0.98, "symmetry_number": 1}, "AlCl3": {"spin": "singlet", "reacting_bonds": ["Al–Cl 2.07 Å, order 1.27"], "charges_e": ["Al +0.54"], "dipole_D": 0.0, "symmetry_number": 6}, "Ni(CH2CHCH2)Cl": {"spin": "singlet", "other_spins_over_it_kJ_mol": {"triplet": {"ωB97M-V": 27.1, "PW6B95-D3(BJ)": 28.2, "PBE0-D3(BJ)": 23.6, "r²SCAN-D4": 55.9}}, "reacting_bonds": ["Ni–Cl 2.08 Å, order 0.92"], "charges_e": ["Ni +0.16"], "dipole_D": 5.33, "symmetry_number": 1}, "AlCpCl2": {"spin": "singlet", "reacting_bonds": ["Al–C 2.19 Å, order 0.47; summed over that group's 5 donor atoms, 2.18"], "charges_e": ["Al +0.46"], "dipole_D": 4.17, "symmetry_number": 1}}, "reaction_enthalpy_at_298_K_kJ_mol": {"ωB97M-V": 96.3, "PW6B95-D3(BJ)": 88.5, "PBE0-D3(BJ)": 89.0, "r²SCAN-D4": 108.3, "CCSD(T)": 130.6, "range": "42.1 kJ/mol, 41% of their mean size", "signs": "agree"}, "of_which_zero_point_kJ_mol": 0.2, "ωB97M-V_reaction_free_energy_at_1_bar_kJ_mol": {"100 °C": 83.3, "200 °C": 80.0, "300 °C": 76.8, "400 °C": 73.7}, "paths": [{"whole_spin": "singlet", "tries": 100, "path": "The lowest found. A lower one may exist.", "stages": [{"saddle_between": "the reactants' complex and an intermediate with both the old and the new bonds, by descents on the potential, whose saddle is like this one", "imaginary_mode_cm-1": "96i", "enthalpy_over_the_free_reactants_at_298_K_kJ_mol": {"ωB97M-V": -36.2, "PW6B95-D3(BJ)": -40.6, "PBE0-D3(BJ)": -41.7, "r²SCAN-D4": -34.8, "range": "6.9 kJ/mol, 18% of their mean size", "signs": "agree"}, "of_which_zero_point_kJ_mol": 2.0, "entropy_at_298_K_J_mol_K": -180.3, "parting": ["Ni–C 2.05 Å, order 0.43; summed over that group's 5 donor atoms, 1.22", "Al–Cl 2.15 Å, order 0.96"], "forming": ["Ni–Cl 2.74 Å, order 0.21", "Al–C 2.08 Å, order 0.63; summed over that group's 5 donor atoms, 0.73"], "charge_on_the_first_reactants_atoms_e": 0.32, "structure_Å": "Ni 0.00 0.00 0.00; C -2.02 -0.35 0.06; H -2.04 -1.30 -0.49; H -2.71 0.43 -0.27; C -1.45 -0.30 1.34; H -1.62 0.57 1.98; C -0.32 -1.13 1.56; H -0.32 -2.15 1.16; H 0.31 -0.95 2.43; C 2.18 -0.10 -0.01; H 2.63 -0.47 0.91; C 1.56 -0.86 -1.01; H 1.41 -1.94 -0.99; C 1.20 0.02 -2.09; H 0.67 -0.26 -3.00; C 1.72 1.28 -1.81; H 1.64 2.16 -2.45; C 2.33 1.28 -0.50; H 3.27 1.83 -0.31; Al 1.28 2.65 0.64; Cl 2.20 4.52 0.27; Cl -0.75 2.64 -0.09; Cl 1.35 2.00 2.67"}, {"no_barrier": "On the potential the free products can fall together into an intermediate with both the old and the new bonds with no barrier. ωB97X-D3(BJ) single points at 16 places on that approach, from +5 to -194 kJ/mol over those molecules in their lowest spins, show none over 4 kJ/mol, though one between two of them wouldn't show, and that functional and basis tend to bind more than ωB97M-V does."}], "lowest_complexes_found": [{"what": "the reactants' complex", "enthalpy_over_the_free_reactants_at_298_K_kJ_mol": {"ωB97M-V": -88.5, "PW6B95-D3(BJ)": -88.0, "PBE0-D3(BJ)": -92.1, "r²SCAN-D4": -78.6, "range": "13.5 kJ/mol, 16% of their mean size", "signs": "agree"}, "entropy_at_298_K_J_mol_K": -169.9, "parting": ["Ni–C 2.06 Å, order 0.60; summed over that group's 5 donor atoms, 2.08", "Al–Cl 2.25 Å, order 0.69"], "forming": ["Ni–Cl 2.25 Å, order 0.59", "Al–C 4.14 Å, order 0.00"], "other_bonds_between_the_two": ["C–Al 1.98 Å, order 0.87"], "charge_on_the_first_reactants_atoms_e": 0.24, "spin_on_them": 0.01}, {"what": "an intermediate with both the old and the new bonds", "enthalpy_over_the_free_reactants_at_298_K_kJ_mol": {"ωB97M-V": -77.8, "PW6B95-D3(BJ)": -77.6, "PBE0-D3(BJ)": -82.3, "r²SCAN-D4": -69.5, "range": "12.8 kJ/mol, 17% of their mean size", "signs": "agree"}, "entropy_at_298_K_J_mol_K": -174.2, "parting": ["Ni–C 2.23 Å, order 0.37; summed over that group's 5 donor atoms, 0.78", "Al–Cl 2.21 Å, order 0.76"], "forming": ["Ni–Cl 2.25 Å, order 0.54", "Al–C 2.03 Å, order 0.72; summed over that group's 5 donor atoms, 0.94"], "charge_on_the_first_reactants_atoms_e": 0.21}]}], "rates": {"°C": [100, 200, 300, 400], "log10_rate_constant_cm3_per_molecule_and_s": {"ωB97M-V": [-21.2, -18.4, -16.5, -15.2], "PW6B95-D3(BJ)": [-20.2, -17.5, -15.8, -14.6], "PBE0-D3(BJ)": [-20.2, -17.6, -15.8, -14.6], "r²SCAN-D4": [-22.9, -19.7, -17.6, -16.1], "range": [2.7, 2.2, 1.8, 1.5]}, "ωB97M-V_log10_chance_per_collision": [-11.7, -8.8, -7.0, -5.7], "ωB97M-V_limited_at_300_°C_by": "the products' parting, so this is only a ceiling, and the need to line up can make the real rate far lower", "ωB97M-V_tunnelling_factor_at_the_highest_saddle": [1.0, 1.0, 1.0, 1.0]}, "doubts": ["Some of these results are doubtful; see the notes after them."], "notes_on_the_results": {"doubts": ["CCSD(T) is unsure for Ni(CH2CHCH2)Cp, whose T1 diagnostic is 0.048.", "CCSD(T) is unsure for Ni(CH2CHCH2)Cl, whose T1 diagnostic is 0.064.", "A complex mixes spins (⟨S²⟩ is 0.16 in ωB97M-V, for 0), so one determinant describes it poorly, and nothing was projected out.", "Its highest saddle lies below the free reactants in electronic energy, where transition-state theory overstates the rate. No barrier was sought on the way into the complex before it."]}, "run_times": ["search over shapes, conformers and spins, with the learned potential OrbMol-v2, 4 runs (4 to 19 atoms): 13 to 191 s each on 4 vCPUs (AMD EPYC).", "ωB97X-D3(BJ) relaxations and vibrations, and single points in four functionals, in PySCF, 3 runs (10 to 19 atoms): 547 to 1,217 s each on 8 vCPUs (AMD EPYC, Intel Xeon).", "ωB97X-D3(BJ) relaxations and vibrations, and single points in four functionals, in PySCF (4 atoms): 68 s on 4 vCPUs (AMD EPYC).", "search for a reaction's path, with the learned potential OrbMol-v2 (23 atoms): 1,098 s on 16 vCPUs (AMD EPYC).", "ωB97X-D3(BJ) saddle search and vibrations, and single points in four functionals, in PySCF (23 atoms): 3,012 s on 16 vCPUs (Intel Xeon).", "ωB97X-D3(BJ) single points along a path, in PySCF (23 atoms): 2,367 s on 16 vCPUs (AMD EPYC).", "ωB97X-D3(BJ) relaxation of a complex, its vibrations, and single points in four functionals, in PySCF, 2 runs (23 atoms): 2,905 to 6,451 s each on 16 vCPUs (AMD EPYC).", "CCSD(T) in a triple-zeta basis, and MP2 in that and a quadruple-zeta one, in PySCF (19 atoms): 6,221 s on 32 vCPUs (AMD EPYC).", "CCSD(T) in a triple-zeta basis, and MP2 in that and a quadruple-zeta one, in PySCF (4 atoms): 81 s on 4 vCPUs (AMD EPYC).", "CCSD(T) in a triple-zeta basis, and MP2 in that and a quadruple-zeta one, in PySCF, 2 runs (10 to 13 atoms): 734 to 1,716 s each on 16 vCPUs (Intel Xeon)."]}